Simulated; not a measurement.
{"series": "Core-level shifts of the host's atoms around a guest on a site of Ge next to an interstitial H in rutile GeO₂", "what_changes": "the guest and the charge, and with them at times the shape or the kind of site", "about": "These values are gathered from the members' own records, and the series may have further members that aren't given here. A pair of members is compared in the methods that have both. The methods disagree on it if two put it in opposite orders, each by more than any stated margin, and it's otherwise too close to tell if one is within that margin. Signs are counted likewise. A percentage is null where the mean size is within the margin. Agreement between methods doesn't show that they're right.", "quantities": [{"quantity": "the O 1s shift of any O that is bonded to H, or else of the defect's own O, or else of the one whose bonds it changes most, or if our count of bonds finds none, of the one within 5.5 Å that has the largest initial-state shift, against its own site in the perfect crystal (or, if it's on none, the mean of the sites), in eV", "methods_and_checks": ["Each is a ΔSCF shift in VASP, with a whole core hole, on r²SCAN's structure in a cell of 144 sites, and is positive for a higher binding energy. A small v is a vacancy. This method missed its lab check: r²SCAN's shifts of hosts' atoms were a mean 56% off those measured for the same bonds at surfaces, at interfaces and in films, mostly too large at charged defects and too small at neutral ones, and its shifts of guests were 89% off. That of Si–H in silicon had the wrong sign, and no metal's line was checked."], "members": [{"member": "Al_Ge–H_i(0)", "note": "The O is on or near a site of its own, 1.0 Å from the nearest part of the defect, and has 1 H at 0.99 Å, 1 Al at 1.99 Å and 2 Ge at 1.99 to 2.03 Å.", "r²SCAN": 1.77, "HSE06": 1.75, "PBEsol": 1.62}, {"member": "As_Ge–H_i(0)", "note": "The O is on or near a site of its own, 1.0 Å from the nearest part of the defect, and has 1 H at 0.98 Å, 2 Ge at 1.92 Å, 1 As at 2.31 Å and 1 O at 2.44 Å. Another O shifts the other way, by -0.80 eV in r²SCAN.", "r²SCAN": 1.06, "HSE06": 1.03, "PBEsol": 1.03}, {"member": "Ga_Ge–H_i(0)", "note": "The O is on or near a site of its own, 1.0 Å from the nearest part of the defect, and has 1 H at 0.99 Å, 2 Ge at 1.98 to 2.01 Å and 1 Ga at 2.06 Å.", "r²SCAN": 1.69, "HSE06": 1.68, "PBEsol": 1.55}, {"member": "Si_Ge–H_i(+1)", "note": "The O is on or near a site of its own, 1.0 Å from the nearest part of the defect, and has 1 H at 0.99 Å, 2 Ge at 2.02 Å and 1 Si at 2.04 Å.", "r²SCAN": 2.17, "HSE06": 2.16, "PBEsol": 2.02}], "agreement": {"margin": 0.1, "all methods": {"on_each_member's_sign": {"agree": 4, "disagree": 0}, "on_each_pair's_order": {"agree": 5, "disagree": 0, "too_close_to_tell": 1}}, "HSE06 against r²SCAN": {"on_each_member's_sign": {"agree": 4, "disagree": 0}, "on_each_pair's_order": {"agree": 5, "disagree": 0, "too_close_to_tell": 1}, "mean_difference": -0.0175, "mean_absolute_difference_as_percent_of_the_mean_size": 1.0, "mean_absolute_difference_in_changes_between_members_as_percent_of_their_mean_size": 2.1}, "PBEsol against r²SCAN": {"on_each_member's_sign": {"agree": 4, "disagree": 0}, "on_each_pair's_order": {"agree": 5, "disagree": 0, "too_close_to_tell": 1}, "mean_difference": -0.117, "mean_absolute_difference_as_percent_of_the_mean_size": 7.0, "mean_absolute_difference_in_changes_between_members_as_percent_of_their_mean_size": 10.9}}}]}